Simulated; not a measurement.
{"property": "energy of slip along a plane", "host": "GaP", "host_structure": "zinc-blende", "slip": "slip by 1/6[1 1 -2] on (1 1 1), in the glide set, beside an intrinsic fault, as in twinning", "series": ["The slip by 1/6[1 1 -2] on (1 1 1), in the glide set, beside an intrinsic fault, as in twinning in zinc-blende crystals", "Slip in zinc-blende GaP"], "definition": "It's the generalised stacking-fault energy: the excess over the perfect crystal, for each unit of area, as the crystal above a plane slips on that below. Its highest value is the unstable fault energy, and isn't a dislocation's Peierls barrier. On the straight path the atoms and the cell relax only along the normal. No atom relaxes along the vector, and the plane keeps its smallest cell, so a lower route may exist.", "method": "r²SCAN, with plane waves and PAW, in a leaning periodic cell of 14 atoms with no vacuum, and one slip plane in its 22 Å. The learned potential PET-MAD mapped 99 shifts, up to 0.8 Å to either side of the straight path. It found no route over 4% lower, and r²SCAN's top fell by under 2% when it was shaken and freed sideways. The plane waves faded out smoothly about a cutoff of 360 eV, with Gaussian smearing of 0.05 eV, and energies are taken to zero width. It was relaxed on 7×7×1 k-points, and its energy is on 12×12×1. The DFT code's search for lower electronic states ran on each final structure, and included magnetic ones. HSE06, PBEsol and LDA repeated the highest points and the end as single points on r²SCAN's structures, at 300, 300 and 300 eV. The structures were scaled by 0.998 for PBEsol and 0.989 for LDA, which brings the pure host to that functional's own volume. HSE06 took the coarser mesh, and its energies add r²SCAN's change from that to the finer one. There is no spin–orbit coupling, and no vibration or temperature. Neighbours are listed out to 2.88 Å, or to 1.22 times the nearest one's distance if that is more.", "known_errors": "The energy of slip hasn't been checked against measurements. Cells half as long again moved six curves' tops by 0.3% on average. A search on a wider grid, with about four times the points, found no lower unbroken path for any of 20 curves drawn at random.", "geometry_r2SCAN": {"vector_in_the_printed_cells_ang": [1.928, 1.113, 0.0], "its_length_ang": 2.226, "gap_between_the_atomic_planes_ang": 0.787}, "straight_path": {"highest_energy_mJ_per_m2": {"r2SCAN": 1461, "HSE06": 1467, "PBEsol": 1432, "LDA": 1500}, "agreement": "The methods agree on the sign. They span 68, or 5% of their mean size.", "its_share_of_the_vector": 0.5, "steepest_slope_r2SCAN_GPa": 21.04, "curve_r2SCAN": {"share_of_the_vector": [0.0, 0.1, 0.2, 0.3, 0.4, 0.5, 0.6, 0.7, 0.8, 0.9, 1.0], "energy_mJ_per_m2": [46.4, 277, 728, 1131, 1381, 1461, 1377, 1125, 721, 271, 42.2], "restoring_stress_GPa": [0.0, 17.9, 20.52, 14.97, 7.34, -0.07, -7.5, -15.1, -20.5, -17.8, 0.0], "expansion_along_the_normal_ang": [0.04, 0.07, 0.14, 0.2, 0.24, 0.25, 0.24, 0.2, 0.13, 0.07, 0.04], "gap_on_the_mesh_eV": [1.85, 1.53, 0.98, 0.66, 0.53, 0.5, 0.53, 0.66, 0.97, 1.51, 1.91], "shortest_distance_across_the_plane_ang": ["P–Ga 2.36", "P–Ga 2.28", "P–Ga 2.24", "P–Ga 2.22", "P–Ga 2.22", "P–Ga 2.21", "P–Ga 2.22", "P–Ga 2.22", "P–Ga 2.24", "P–Ga 2.28", "P–Ga 2.36"]}, "at_the_highest_point_r2SCAN": {"on_the_coarser_mesh_mJ_per_m2": 1481, "nearest_inequivalent_atoms": [{"element": "P", "height_ang": -3.66, "neighbours_ang": "4 Ga at 2.363", "bader_charge_e": -0.92}, {"element": "Ga", "height_ang": -2.87, "neighbours_ang": "1 P at 2.328, 3 P at 2.362", "bader_charge_e": 0.95}, {"element": "P", "height_ang": -0.54, "neighbours_ang": "2 Ga at 2.214, 1 Ga at 2.328", "bader_charge_e": -0.94}, {"element": "Ga", "height_ang": 0.54, "neighbours_ang": "2 P at 2.214, 1 P at 2.331", "bader_charge_e": 0.9}, {"element": "P", "height_ang": 2.88, "neighbours_ang": "1 Ga at 2.331, 3 Ga at 2.361", "bader_charge_e": -0.92}, {"element": "Ga", "height_ang": 3.66, "neighbours_ang": "1 P at 2.354, 3 P at 2.361", "bader_charge_e": 0.93}], "cell_ang": [[3.855, 0.0, 0.0], [1.928, 3.339, 0.0], [-0.964, -0.556, 22.285]], "atoms_ang": ["Ga 1.928 1.113 0.284", "P 1.928 1.113 2.637", "Ga 3.855 2.226 3.436", "P 3.855 2.226 5.802", "Ga 1.928 1.113 6.593", "P 1.928 1.113 8.921", "Ga 4.819 2.782 10.010", "P 4.819 2.782 12.341", "Ga 0.964 0.556 13.130", "P 0.964 0.556 15.484", "Ga 2.891 1.669 16.276", "P 2.891 1.669 18.630", "Ga 4.819 2.782 19.423", "P 4.819 2.782 21.777"]}}, "energy_at_the_straight_path's_end_mJ_per_m2": {"r2SCAN": 42.2, "PBEsol": 32.5, "LDA": 34.4}, "perfect_crystal_r2SCAN": {"space_group": "F-43m (216)", "unstrained_cell_to_which_the_indices_refer": {"a_ang": 5.452, "b_ang": 5.452, "c_ang": 5.452, "alpha": 90.0, "beta": 90.0, "gamma": 90.0}, "bulk_modulus_at_fixed_shape_and_sites_GPa": 88, "unstrained_gap_eV": 1.85, "atoms": [{"element": "Ga", "neighbours_ang": "4 P at 2.361", "bader_charge_e": 0.92}, {"element": "P", "neighbours_ang": "4 Ga at 2.361", "bader_charge_e": -0.92}]}, "run_times": ["r²SCAN relaxation of the perfect crystal, in the DFT code (2 atoms): 7 s on 8 vCPUs (AMD EPYC).", "a search of paths of slip on the learned potential PET-MAD (8 atoms): 17 s on 16 vCPUs (AMD EPYC).", "r²SCAN single points of the perfect crystal, in the DFT code (14 atoms): 25 s on 8 vCPUs (AMD EPYC).", "r²SCAN relaxations and single points along a slip, in the DFT code, 2 runs (14 atoms): 59 to 210 s each on 16 vCPUs (AMD EPYC, Intel Xeon 6975P-C).", "HSE06 single points on r²SCAN's structures, in the DFT code (14 atoms): 187 s on 16 vCPUs (Intel Xeon Platinum 8488C).", "PBEsol search for the perfect crystal's volume, in the DFT code (2 atoms): 5 s on 8 vCPUs (AMD EPYC).", "PBEsol single points on r²SCAN's structures, in the DFT code (14 atoms): 36 s on 16 vCPUs (Intel Xeon).", "LDA search for the perfect crystal's volume, in the DFT code (2 atoms): 5 s on 8 vCPUs (AMD EPYC).", "LDA single points on r²SCAN's structures, in the DFT code (14 atoms): 32 s on 16 vCPUs (Intel Xeon Platinum 8488C)."]}